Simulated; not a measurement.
{"material": "F-43m CuI(110) on Fd-3m MgSc₂S₄(110)", "family": "junctions of semiconductors and insulators", "design": {"substrate": "MgSc2S4", "film": "CuI", "fit": 1}, "method": "One abrupt interface between two stoichiometric slabs in vacuum, at 0 K, with the film strained to the substrate. Indices are on the axes of each space group's standard setting. Each crystal was relaxed beforehand in r²SCAN+rVV10 in VASP. The learned potential PET-MAD ranked its faces and endings, and with D3 chose the arrangement, and but for magnetic metals and some other magnets set the film's thinning and inner displacements and each slab's far face, which DFT holds as they are. r²SCAN+rVV10 in our DFT code (PAW, 480 eV, dipole correction) relaxed up to 6 Å on each side of the interface, and the same atoms of each slab alone, for up to three pairs of endings. The values are those of the pair with the highest work of separation less the cost of its two cuts, which is the potential's less what the bare slabs gain in DFT. Band edges are those of the unstrained bulk crystals in HSE06, plus any spin–orbit shift from r²SCAN in VASP, lined up by the atoms' potentials in each slab's middle, and followed to the interface along any field there.", "check_against_measurements": {"summary": "The valence offsets were compared with published measurements on 103 pairs, whatever face was measured, and the conduction offsets on 40, many of them derived from measured gaps. They were 0.91 and 0.93 eV off (root mean square). Half of the valence offsets were within 0.38 eV, but 19 missed by over 1 eV, and the worst by 3.9 eV. Sorted afterwards, those with a face that is said to be made neutral by a partly filled plane, or with a warning of a field, did no better than predicting no change, and those with a gap of over 6 eV were about 1.2 eV off. The work and the dipole are unchecked. About a fifth of the library was added after this comparison: most of its magnets, ordered alloys and semimetals, every crystal of over 24 atoms, and those with Pr, Nd or a noble gas.", "properties": {"valence offset": {"bar": "missed, with a mean error in a change of 0.92 eV, against a bar of 0.35 and 1.76 for predicting no change", "least_change_taken_as_resolved": "0.95 eV"}, "conduction offset": {"bar": "missed, with a mean error in a change of 0.70 eV, against a bar of 0.35 and 1.42 for predicting no change", "least_change_taken_as_resolved": "0.95 eV"}}}, "known_limit": "Our DFT code often warns that a k-mesh, which is shifted off Γ, lacks the crystal's symmetry. For 107 bulk crystals with that warning, the HSE06 gaps were within 0.1 eV of VASP's. Its effect on the slabs is untested.", "warnings": ["Nothing tests how far the two crystals would react in time, or whether this interface could be grown. Other faces, endings or oxygen contents can give very different values."], "caution": "Some of these results are doubtful; see the notes after them.", "substrate": {"formula": "MgSc2S4", "space_group": "Fd-3m", "lattice_lengths_A": [10.634, 10.634, 10.634], "face": "(110)", "cells_in_the_ending": 1, "outer_planes_before_relaxing": "ScS₂, Mg₂Sc₂S₄ at 2.0 Å (the cut goes through a plane of Sc₂S₄, and leaves it partly filled, with ScS₂)", "on_the_relaxed_bare_face": "each element's outermost atom lies at a depth of 0.0 Å for S, 0.4 Å for Sc and 1.6 Å for Mg", "hse06_gap_eV": 2.61, "r2scan_rvv10_gap_without_spin_orbit_coupling_eV": 1.96, "spin_orbit_coupling_included": false, "bare_ionisation_energy_eV": 6.32, "bare_electron_affinity_eV": 3.71}, "film": {"formula": "CuI", "space_group": "F-43m", "lattice_lengths_A": [5.985, 5.985, 5.985], "face": "(110)", "cells_in_the_ending": 1, "outer_planes_before_relaxing": "CuI, CuI at 2.1 Å", "on_the_relaxed_bare_face": "each element's outermost atom lies at a depth of 0.0 Å for I and 1.2 Å for Cu", "note": "The lattice lengths are the unstrained crystal's, and the bare levels the strained film's.", "hse06_gap_eV": 2.56, "r2scan_rvv10_gap_without_spin_orbit_coupling_eV": 1.67, "spin_orbit_coupling_included": true, "bare_ionisation_energy_eV": 5.45, "bare_electron_affinity_eV": 2.89}, "fit": "3 cells of CuI(110) on 1 of MgSc₂S₄(110), with [1-1-2] along [1-10], in 80.0 Å² and 124 atoms; the film is strained by +2.6% and +2.6% in the plane and −2.1% along its normal", "values": {"valence_offset_eV": 1.51, "conduction_offset_eV": 1.46, "work_of_separation_J_per_m2": 0.51, "shortest_distance_across_A": 2.18, "interface_dipole_eV": 0.64, "alignment": "staggered (type II), with the lower conduction edge in MgSc₂S₄ and the higher valence edge in CuI"}, "standard_errors": {}, "definitions": {"valence_offset_eV": "The film's valence edge less the substrate's.", "conduction_offset_eV": "The film's conduction edge less the substrate's.", "work_of_separation_J_per_m2": "The energy to part the interface into two relaxed slabs, with the film still strained.", "shortest_distance_across_A": "The shortest distance between an atom of the substrate and one of the film.", "interface_dipole_eV": "How far joining raises the film's levels against the substrate's, from where a common vacuum level puts them."}, "search": ["the learned potential PET-MAD, with D3's dispersion, relaxed 32 placings, and has a work of separation of 0.54 J/m² for this one", "MgSc₂S₄ ends, before relaxing and in one cell of its face, in ScS₂, Mg₂Sc₂S₄ at 2.0 Å (the cut goes through a plane of Sc₂S₄, and leaves it partly filled, with ScS₂)", "CuI ends, before relaxing and in one cell of its face, in CuI, CuI at 2.1 Å"], "other_endings": [], "bonding": "shortest distance across 2.18 Å (Cu–S, the film's atom first); contacts within 1.17 times their covalent radii and 0.7 Å of both atoms' shortest: Cu–S 2.5 per nm² at 2.18–2.22 Å, I–Sc 2.5 per nm² at 2.96–3.55 Å", "structure": {"cell_A": [[7.52, 0.0, 0.0], [0.0, 10.634, 0.0], [0.0, 0.0, 50.4]], "symbols": "S Sc S Mg Mg Sc Sc S S S S S S Sc Sc S S Mg Mg Sc Sc S S S S S S Sc Sc S S Mg Mg Sc Sc S S S S S S Sc Sc S S Mg Mg Sc Sc S S S S S S Sc Sc S S Mg Mg Sc Sc S S S S S Sc S Cu I Cu I Cu I Cu I Cu I Cu I Cu I Cu I Cu I Cu I Cu I Cu I Cu I Cu I Cu I Cu I Cu I Cu I Cu I Cu I Cu I Cu I Cu I Cu I Cu I Cu I Cu I", "substrate_atoms": 70, "positions_from_the_learned_potential_A": [[3.78, 6.37, 6.62], [3.76, 4.11, 7.14], [3.76, 1.55, 6.96], [3.76, 7.93, 8.45], [7.52, 5.18, 9.03], [2.06, 1.17, 8.8], [5.46, 1.18, 8.8], [5.6, 3.83, 8.76], [5.71, 9.4, 8.71], [1.92, 3.83, 8.76], [1.8, 9.39, 8.7], [3.76, 1.48, 10.57], [0.0, 1.29, 10.35], [0.0, 9.35, 10.47], [3.76, 4.07, 10.65], [3.76, 6.58, 10.68], [7.52, 6.78, 10.71], [0.0, 2.66, 12.46], [3.76, 0.0, 12.46], [5.64, 6.65, 12.46], [1.88, 6.65, 12.46], [1.77, 9.23, 12.46], [1.99, 4.07, 12.46], [5.75, 9.23, 12.46], [5.53, 4.07, 12.46], [0.0, 6.72, 14.23], [3.76, 6.57, 14.23], [3.76, 3.99, 14.34], [0.0, 9.3, 14.34], [0.0, 1.25, 14.46], [3.76, 1.41, 14.46], [3.76, 7.98, 16.22], [0.0, 5.32, 16.22], [1.88, 1.33, 16.22], [5.64, 1.33, 16.22], [5.53, 3.91, 16.22], [5.75, 9.38, 16.22], [1.99, 3.91, 16.22], [1.77, 9.38, 16.22], [3.76, 1.41, 17.99], [0.0, 1.25, 17.99], [0.0, 9.3, 18.1], [3.76, 3.99, 18.1], [3.76, 6.57, 18.22], [0.0, 6.72, 18.22], [7.5, 2.6, 20.03], [3.78, 10.52, 19.81], [5.66, 6.63, 19.98], [1.87, 6.62, 19.98], [1.79, 9.18, 20.05], [1.95, 4.04, 19.94], [5.8, 9.2, 20.07], [5.52, 4.04, 19.91], [0.03, 6.68, 21.79], [3.77, 6.51, 21.75], [3.71, 3.94, 21.74], [0.09, 9.24, 22.06], [0.14, 1.2, 22.07], [3.66, 1.28, 21.86], [3.74, 8.68, 22.84], [7.52, 5.23, 23.79], [2.04, 1.27, 23.78], [5.54, 1.16, 23.47], [5.71, 3.66, 23.22], [5.8, 9.37, 23.77], [2.14, 3.91, 23.79], [1.79, 9.44, 23.95], [3.99, 1.61, 25.44], [4.32, 4.1, 25.22], [6.21, 5.63, 25.78], [5.57, 0.21, 42.63], [7.43, 1.56, 43.78], [1.16, 0.73, 41.71], [1.15, 8.7, 41.65], [5.07, 0.59, 39.75], [7.5, 1.53, 39.53], [1.35, 0.56, 37.54], [1.3, 8.57, 37.54], [5.11, 0.56, 35.46], [0.05, 1.48, 35.47], [1.35, 0.56, 33.39], [1.3, 8.57, 33.39], [5.12, 0.59, 31.31], [0.06, 1.47, 31.28], [1.36, 0.61, 29.13], [1.08, 8.64, 29.23], [5.08, 0.65, 27.12], [0.15, 1.51, 26.92], [0.56, 3.75, 42.63], [2.42, 5.1, 43.78], [3.67, 4.28, 41.71], [3.66, 1.61, 41.65], [0.06, 4.14, 39.75], [2.49, 5.08, 39.53], [3.86, 4.11, 37.54], [3.81, 1.48, 37.54], [0.1, 4.11, 35.46], [2.55, 5.03, 35.47], [3.86, 4.11, 33.39], [3.81, 1.48, 33.39], [0.13, 4.07, 31.38], [2.53, 5.06, 31.38], [3.88, 4.14, 29.3], [3.8, 1.52, 29.28], [7.06, 3.96, 26.86], [2.51, 5.15, 27.35], [3.06, 7.3, 42.63], [4.92, 8.65, 43.78], [6.17, 7.82, 41.71], [6.16, 5.16, 41.65], [2.57, 7.68, 39.75], [4.99, 8.62, 39.53], [6.36, 7.65, 37.54], [6.31, 5.03, 37.54], [2.6, 7.65, 35.46], [5.06, 8.57, 35.47], [6.36, 7.65, 33.39], [6.31, 5.03, 33.39], [2.56, 7.69, 31.1], [5.0, 8.6, 31.39], [5.89, 7.51, 29.2], [6.33, 4.97, 29.36], [3.22, 7.46, 28.45], [5.0, 8.71, 27.16]], "relaxed_positions_A": [[3.78, 6.37, 6.62], [3.76, 4.11, 7.14], [3.76, 1.55, 6.96], [3.76, 7.93, 8.45], [7.52, 5.18, 9.03], [2.06, 1.17, 8.8], [5.46, 1.18, 8.8], [5.6, 3.83, 8.76], [5.71, 9.4, 8.71], [1.92, 3.83, 8.76], [1.8, 9.39, 8.7], [3.76, 1.48, 10.57], [0.0, 1.29, 10.35], [0.0, 9.35, 10.47], [3.76, 4.07, 10.65], [3.76, 6.58, 10.68], [7.52, 6.78, 10.71], [0.0, 2.66, 12.46], [3.76, 0.0, 12.46], [5.64, 6.65, 12.46], [1.88, 6.65, 12.46], [1.77, 9.23, 12.46], [1.99, 4.07, 12.46], [5.75, 9.23, 12.46], [5.53, 4.07, 12.46], [0.0, 6.72, 14.23], [3.76, 6.57, 14.23], [3.76, 3.99, 14.34], [0.0, 9.3, 14.34], [0.0, 1.25, 14.46], [3.76, 1.41, 14.46], [3.76, 7.98, 16.22], [0.0, 5.32, 16.22], [1.88, 1.33, 16.22], [5.64, 1.33, 16.22], [5.53, 3.91, 16.22], [5.75, 9.38, 16.22], [1.99, 3.91, 16.22], [1.77, 9.38, 16.22], [3.76, 1.41, 17.99], [0.0, 1.25, 17.99], [0.0, 9.3, 18.1], [3.76, 3.99, 18.1], [3.76, 6.57, 18.22], [0.0, 6.72, 18.22], [7.5, 2.6, 20.05], [3.78, 10.53, 19.85], [5.66, 6.64, 19.99], [1.87, 6.63, 19.98], [1.78, 9.18, 20.03], [1.95, 4.04, 19.93], [5.81, 9.21, 20.05], [5.53, 4.05, 19.9], [0.03, 6.67, 21.79], [3.77, 6.5, 21.76], [3.71, 3.91, 21.75], [0.09, 9.25, 22.06], [0.13, 1.2, 22.08], [3.65, 1.29, 21.88], [3.74, 8.53, 23.06], [7.5, 5.23, 23.81], [2.02, 1.27, 23.82], [5.53, 1.16, 23.52], [5.71, 3.65, 23.23], [5.82, 9.37, 23.78], [2.13, 3.94, 23.78], [1.77, 9.43, 23.97], [3.97, 1.6, 25.46], [4.3, 4.1, 25.24], [6.17, 5.64, 25.78], [5.58, 0.22, 42.62], [7.43, 1.57, 43.76], [1.17, 0.75, 41.7], [1.16, 8.71, 41.63], [5.08, 0.6, 39.74], [7.51, 1.55, 39.52], [1.36, 0.58, 37.52], [1.31, 8.59, 37.53], [5.12, 0.58, 35.45], [0.05, 1.5, 35.45], [1.36, 0.58, 33.38], [1.31, 8.59, 33.38], [5.12, 0.6, 31.3], [0.07, 1.48, 31.25], [1.35, 0.62, 29.1], [1.07, 8.66, 29.19], [5.06, 0.65, 27.15], [0.14, 1.52, 26.83], [0.56, 3.77, 42.62], [2.42, 5.11, 43.76], [3.67, 4.29, 41.7], [3.66, 1.63, 41.63], [0.07, 4.15, 39.74], [2.49, 5.09, 39.52], [3.86, 4.12, 37.52], [3.81, 1.5, 37.53], [0.1, 4.12, 35.45], [2.56, 5.04, 35.45], [3.86, 4.12, 33.38], [3.81, 1.5, 33.38], [0.14, 4.07, 31.38], [2.54, 5.08, 31.36], [3.86, 4.18, 29.29], [3.8, 1.55, 29.27], [7.05, 3.98, 26.88], [2.5, 5.19, 27.33], [3.07, 7.31, 42.62], [4.93, 8.66, 43.76], [6.18, 7.84, 41.7], [6.17, 5.17, 41.63], [2.57, 7.69, 39.74], [5.0, 8.64, 39.52], [6.37, 7.67, 37.52], [6.32, 5.04, 37.53], [2.61, 7.67, 35.45], [5.07, 8.59, 35.45], [6.37, 7.67, 33.38], [6.32, 5.04, 33.38], [2.55, 7.72, 31.09], [5.0, 8.62, 31.38], [5.86, 7.51, 29.2], [6.33, 4.98, 29.35], [3.23, 7.46, 28.5], [4.98, 8.71, 27.15]], "largest_force_eV_per_A": 0.035}, "notes_on_the_results": {"warnings": ["MgSc₂S₄'s bare levels, and so the dipole, are those of its partly filled plane, and may be far from a real surface's. So may the line-up, where the crystals hardly bond.", "The joined cell has rearranged, moving an atom of S in MgSc₂S₄ by 2.6 Å and an atom of Cu in CuI by 1.5 Å, and another search could end elsewhere.", "Alone, the slab of MgSc₂S₄ has rearranged, moving an atom of S by 1.5 Å. Its bare levels are that slab's, and the work is measured against it.", "Alone, the slab of CuI has rearranged, moving an atom of Cu by 1.4 Å. Its bare levels are that slab's, and the work is measured against it."]}, "run_times": ["structure search with the learned potential PET-MAD and D3 (124 atoms): 214 s on 16 vCPUs (AMD EPYC).", "r²SCAN+rVV10 potentials and edges of a bulk crystal in our DFT code, 2 runs (2 to 14 atoms): 10 to 13 s each on 16 vCPUs (AMD EPYC, Intel Xeon).", "HSE06 band edges of a bulk crystal in our DFT code, 2 runs (2 to 14 atoms): 7 to 12 s each on 16 vCPUs (AMD EPYC).", "r²SCAN+rVV10 relaxation of a slab in our DFT code, 3 runs (54 to 124 atoms): 37 to 581 s each on 16 vCPUs (Intel Xeon).", "r²SCAN+rVV10 single point of a slab in our DFT code, 3 runs (54 to 124 atoms): 45 to 444 s each on 16 vCPUs (Intel Xeon)."]}